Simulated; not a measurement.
{"material": "C2/m SrBi₂O₄(100) on C2/m AlNbO₄(110)", "family": "junctions of semiconductors and insulators", "design": {"substrate": "AlNbO4", "film": "SrBi2O4", "fit": 1}, "method": "One abrupt interface between two stoichiometric slabs in vacuum, at 0 K, with the film strained to the substrate. Indices are on the axes of each space group's standard setting. Each crystal was relaxed beforehand in r²SCAN+rVV10 in VASP. The learned potential PET-MAD ranked its faces and endings, and with D3 chose the arrangement, and but for magnetic metals and some other magnets set the film's thinning and inner displacements and each slab's far face, which DFT holds as they are. r²SCAN+rVV10 in our DFT code (PAW, 480 eV, dipole correction) relaxed up to 6 Å on each side of the interface, and the same atoms of each slab alone, for up to three pairs of endings. The values are those of the pair with the highest work of separation less the cost of its two cuts, which is the potential's less what the bare slabs gain in DFT. Band edges are those of the unstrained bulk crystals in HSE06, plus any spin–orbit shift from r²SCAN in VASP, lined up by the atoms' potentials in each slab's middle, and followed to the interface along any field there.", "check_against_measurements": {"summary": "The valence offsets were compared with published measurements on 103 pairs, whatever face was measured, and the conduction offsets on 40, many of them derived from measured gaps. They were 0.91 and 0.93 eV off (root mean square). Half of the valence offsets were within 0.38 eV, but 19 missed by over 1 eV, and the worst by 3.9 eV. Sorted afterwards, those with a face that is said to be made neutral by a partly filled plane, or with a warning of a field, did no better than predicting no change, and those with a gap of over 6 eV were about 1.2 eV off. The work and the dipole are unchecked. About a fifth of the library was added after this comparison: most of its magnets, ordered alloys and semimetals, every crystal of over 24 atoms, and those with Pr, Nd or a noble gas.", "properties": {"valence offset": {"bar": "missed, with a mean error in a change of 0.92 eV, against a bar of 0.35 and 1.76 for predicting no change", "least_change_taken_as_resolved": "0.95 eV"}, "conduction offset": {"bar": "missed, with a mean error in a change of 0.70 eV, against a bar of 0.35 and 1.42 for predicting no change", "least_change_taken_as_resolved": "0.95 eV"}}}, "known_limit": "Our DFT code often warns that a k-mesh, which is shifted off Γ, lacks the crystal's symmetry. For 107 bulk crystals with that warning, the HSE06 gaps were within 0.1 eV of VASP's. Its effect on the slabs is untested.", "warnings": ["Nothing tests how far the two crystals would react in time, or whether this interface could be grown. Other faces, endings or oxygen contents can give very different values."], "caution": "Some of these results are doubtful; see the notes after them.", "substrate": {"formula": "AlNbO4", "space_group": "C2/m", "lattice_lengths_A": [12.107, 3.755, 6.469], "face": "(110)", "cells_in_the_ending": 1, "outer_planes_before_relaxing": "O, AlO at 0.4 Å, NbO₂ at 0.9 Å, NbO₂ at 1.6 Å", "on_the_relaxed_bare_face": "each element's outermost atom lies at a depth of 0.0 Å for O, 0.6 Å for Al and 0.9 Å for Nb", "hse06_gap_eV": 5.12, "r2scan_rvv10_gap_without_spin_orbit_coupling_eV": 4.04, "spin_orbit_coupling_included": true, "bare_ionisation_energy_eV": 8.38, "bare_electron_affinity_eV": 3.27}, "film": {"formula": "SrBi2O4", "space_group": "C2/m", "lattice_lengths_A": [19.207, 4.337, 6.036], "face": "(100)", "cells_in_the_ending": 1, "outer_planes_before_relaxing": "BiO₂, Bi at 0.4 Å, O at 1.9 Å, O at 2.5 Å", "on_the_relaxed_bare_face": "each element's outermost atom lies at a depth of 0.0 Å for Bi, 0.3 Å for O and 3.1 Å for Sr", "note": "The lattice lengths are the unstrained crystal's, and the bare levels the strained film's.", "hse06_gap_eV": 3.53, "r2scan_rvv10_gap_without_spin_orbit_coupling_eV": 2.99, "spin_orbit_coupling_included": true, "bare_ionisation_energy_eV": 5.39, "bare_electron_affinity_eV": 1.86}, "fit": "3 cells of SrBi₂O₄(100) on 2 of AlNbO₄(110), with [01-1] along [1-12], in 78.4 Å² and 228 atoms; the film is strained by +2.5% and −2.6% in the plane and +0.2% along its normal", "values": {"valence_offset_eV": 0.54, "conduction_offset_eV": -1.04, "work_of_separation_J_per_m2": 0.88, "shortest_distance_across_A": 1.96, "interface_dipole_eV": -2.45, "alignment": "straddling (type I), with the lower conduction edge in SrBi₂O₄ and the higher valence edge in SrBi₂O₄"}, "standard_errors": {}, "definitions": {"valence_offset_eV": "The film's valence edge less the substrate's.", "conduction_offset_eV": "The film's conduction edge less the substrate's.", "work_of_separation_J_per_m2": "The energy to part the interface into two relaxed slabs, with the film still strained.", "shortest_distance_across_A": "The shortest distance between an atom of the substrate and one of the film.", "interface_dipole_eV": "How far joining raises the film's levels against the substrate's, from where a common vacuum level puts them."}, "search": ["the learned potential PET-MAD, with D3's dispersion, relaxed 32 placings, and has a work of separation of 0.89 J/m² for this one", "AlNbO₄ ends, before relaxing and in one cell of its face, in O, AlO at 0.4 Å, NbO₂ at 0.9 Å, NbO₂ at 1.6 Å", "SrBi₂O₄ ends, before relaxing and in one cell of its face, in BiO₂, Bi at 0.4 Å, O at 1.9 Å, O at 2.5 Å"], "other_endings": [], "bonding": "shortest distance across 1.96 Å (O–Al, the film's atom first); contacts within 1.17 times their covalent radii and 0.7 Å of both atoms' shortest: O–Al 1.3 per nm² at 1.96 Å, O–Nb 2.6 per nm² at 2.01–2.06 Å", "structure": {"cell_A": [[-4.446, 6.187, 0.0], [-8.23, -6.187, 0.0], [0.0, 0.0, 51.84]], "symbols": "O O Al O Nb O O Nb O Al O O O O Al O Nb O O Nb O Al O O O O Al O Nb O O Nb O Al O O O O Al O Nb O O Nb O Al O O O O Al O Nb O O Nb O Al O O O O Al O Nb O O Nb O Al O O O O Al O Nb O O Nb O Al O O O O Al O Nb O O Nb O Al O O O O Al O Nb O O Nb O Al O O O O Al O Nb O O Nb O Al O O O O Al O Nb O O Nb O Al O O O O Al O Nb O O Nb O Al O O Bi O O Bi O O Sr Sr O O Bi O O Bi Bi O O Bi O O Sr Sr O O Bi O O Bi Bi O O Bi O O Sr Sr O O Bi O O Bi Bi O O Bi O O Sr Sr O O Bi O O Bi Bi O O Bi O O Sr Sr O O Bi O O Bi Bi O O Bi O O Sr Sr O O Bi O O Bi", "substrate_atoms": 144, "positions_from_the_learned_potential_A": [[-4.24, -0.03, 6.72], [-2.5, 2.09, 7.07], [-2.54, 0.16, 7.36], [-8.68, -1.7, 7.19], [-8.95, -3.45, 7.64], [-0.73, 0.46, 7.48], [-5.29, 2.18, 8.09], [-11.69, -0.09, 8.17], [-3.64, 4.31, 8.43], [-3.58, 2.52, 8.66], [-3.34, 0.59, 8.96], [-9.76, -3.37, 9.29], [-5.49, 0.34, 10.22], [-3.71, 2.53, 10.57], [-3.63, 0.57, 10.82], [-9.79, -1.23, 11.07], [-9.93, -3.01, 11.21], [-1.87, 0.88, 11.35], [-8.25, -3.59, 11.73], [-8.41, -5.88, 11.9], [-4.76, 4.71, 12.03], [-4.61, 2.89, 12.24], [-4.5, 0.94, 12.46], [-2.76, 3.11, 12.8], [-8.46, -5.49, 13.82], [-4.83, 2.86, 14.15], [-4.72, 0.91, 14.37], [-10.91, -0.9, 14.59], [-2.82, 3.5, 14.72], [-2.98, 1.21, 14.89], [-9.36, -3.25, 15.3], [-1.29, 0.64, 15.47], [-7.76, -1.14, 15.6], [-7.62, -2.96, 15.81], [-5.61, 1.28, 16.03], [-3.88, 3.45, 16.37], [-1.35, 1.03, 17.39], [-7.84, -2.98, 17.72], [-5.84, 1.25, 17.94], [-12.03, -0.56, 18.16], [-3.93, 3.84, 18.29], [-4.09, 1.55, 18.46], [-10.47, -2.91, 18.87], [-2.4, 0.98, 19.04], [-8.88, -0.8, 19.17], [-8.73, -2.61, 19.38], [-8.62, -4.56, 19.6], [-4.99, 3.79, 19.94], [-2.46, 1.37, 20.96], [-8.95, -2.64, 21.29], [-8.84, -4.59, 21.51], [-6.8, -0.22, 21.73], [-5.04, 4.18, 21.86], [-5.21, 1.89, 22.01], [-3.36, 3.62, 22.44], [-3.53, 1.33, 22.6], [-10.0, -0.48, 22.74], [-9.83, -2.28, 22.97], [-1.5, 1.97, 23.19], [-7.98, -2.07, 23.54], [-3.64, 1.68, 24.51], [-10.07, -2.32, 24.9], [-1.7, 1.94, 25.09], [-1.53, 0.14, 25.28], [-8.09, -1.66, 25.51], [-8.16, -3.96, 25.73], [-4.49, 4.0, 26.14], [-4.62, 1.73, 26.22], [-11.03, -0.1, 26.52], [-10.91, -2.0, 26.65], [-2.68, 2.26, 26.7], [-9.09, -1.7, 27.13], [-10.57, -0.03, 6.72], [-8.84, 2.09, 7.07], [-8.88, 0.16, 7.36], [-2.34, -1.7, 7.19], [-7.06, 2.74, 7.64], [-7.07, 0.46, 7.48], [-7.18, -4.01, 8.09], [-5.35, -0.09, 8.17], [-5.53, -1.88, 8.43], [-5.48, -3.66, 8.66], [-9.68, 0.59, 8.96], [-7.87, 2.82, 9.29], [-11.82, 0.34, 10.22], [-5.6, -3.66, 10.57], [-9.97, 0.57, 10.82], [-3.45, -1.23, 11.07], [-8.04, 3.18, 11.21], [-8.21, 0.88, 11.35], [-6.36, 2.6, 11.73], [-6.52, 0.3, 11.9], [-6.65, -1.48, 12.03], [-6.5, -3.3, 12.24], [-10.84, 0.94, 12.46], [-4.66, -3.07, 12.8], [-6.57, 0.69, 13.82], [-6.73, -3.32, 14.15], [-11.06, 0.91, 14.37], [-4.58, -0.9, 14.59], [-4.71, -2.68, 14.72], [-9.32, 1.21, 14.89], [-7.47, 2.94, 15.3], [-7.63, 0.64, 15.47], [-5.87, 5.05, 15.6], [-5.73, 3.23, 15.81], [-7.51, -4.9, 16.03], [-5.77, -2.73, 16.37], [-7.68, 1.03, 17.39], [-5.95, 3.2, 17.72], [-7.73, -4.93, 17.94], [-5.69, -0.56, 18.16], [-5.82, -2.34, 18.29], [-10.43, 1.55, 18.46], [-4.14, -2.91, 18.87], [-8.74, 0.98, 19.04], [-2.54, -0.8, 19.17], [-6.84, 3.57, 19.38], [-6.73, 1.62, 19.6], [-6.88, -2.39, 19.94], [-8.8, 1.37, 20.96], [-7.06, 3.54, 21.29], [-6.95, 1.59, 21.51], [-0.46, -0.22, 21.73], [-6.94, -2.0, 21.86], [-7.1, -4.31, 22.02], [-5.25, -2.58, 22.41], [-9.87, 1.31, 22.61], [-3.66, -0.46, 22.67], [-3.51, -2.26, 22.88], [-7.84, 1.96, 23.16], [-6.08, 4.14, 23.5], [-9.96, 1.69, 24.51], [-3.73, -2.24, 24.72], [-8.05, 1.92, 25.03], [-7.91, 0.13, 25.34], [-6.17, 4.55, 25.43], [-6.3, 2.26, 25.55], [-6.35, -2.16, 26.15], [-6.41, -4.48, 26.29], [-4.79, -0.08, 26.45], [-4.54, -1.9, 26.26], [-8.93, 2.41, 26.62], [-2.84, -1.66, 27.02], [-8.5, 0.97, 45.12], [-4.03, -2.96, 44.82], [-10.52, 1.61, 44.8], [-6.1, -2.31, 44.7], [-7.82, 0.74, 43.22], [-11.74, -0.21, 42.69], [-8.2, 3.12, 42.06], [-6.12, 0.05, 41.54], [-9.57, 1.31, 40.91], [-6.48, 2.45, 40.37], [-9.48, 1.32, 38.9], [-5.05, -2.57, 38.74], [-5.82, -0.05, 38.74], [-7.07, -1.9, 38.45], [-4.08, -2.92, 35.56], [-9.77, 1.41, 35.27], [-6.1, -2.25, 35.28], [-6.12, 0.03, 35.12], [-9.12, -1.09, 33.64], [-6.04, 0.04, 33.09], [-9.41, 1.24, 32.53], [-6.15, 2.4, 31.97], [-5.17, -2.74, 31.37], [-7.73, 1.03, 30.52], [-10.6, -0.19, 29.29], [-6.53, -4.12, 28.24], [-5.1, 2.04, 28.18], [-6.99, 0.28, 28.77], [-9.76, -3.16, 45.12], [-9.74, -0.9, 44.82], [-3.55, 3.67, 44.8], [-11.8, -0.24, 44.7], [-9.09, -3.39, 43.22], [-4.77, 1.85, 42.69], [-9.46, -1.0, 42.06], [-7.38, -4.07, 41.54], [-2.6, 3.38, 40.91], [-7.74, -1.67, 40.37], [-2.51, 3.38, 38.9], [-10.76, -0.51, 38.74], [-7.08, -4.17, 38.74], [-8.34, -6.03, 38.45], [-9.78, -0.86, 35.56], [-2.81, 3.47, 35.27], [-11.81, -0.19, 35.28], [-7.38, -4.09, 35.12], [-2.15, 0.97, 33.64], [-7.23, -4.12, 33.12], [-2.53, 3.41, 32.46], [-7.38, -1.87, 32.01], [-10.81, -0.49, 31.32], [-8.99, -3.48, 30.91], [-3.48, 1.16, 29.3], [-3.14, 4.14, 28.55], [-7.15, -1.83, 29.42], [-8.61, -3.52, 28.87], [-2.79, -1.1, 45.12], [-2.77, 1.16, 44.82], [-4.81, -0.45, 44.8], [-4.83, 1.82, 44.7], [-2.12, -1.33, 43.22], [-6.03, -2.27, 42.69], [-2.49, 1.06, 42.06], [-4.86, 4.18, 41.54], [-3.86, -0.75, 40.91], [-0.77, 0.39, 40.37], [-3.77, -0.74, 38.9], [-3.79, 1.55, 38.74], [-4.56, 4.07, 38.74], [-5.81, 2.22, 38.45], [-2.81, 1.2, 35.56], [-4.07, -0.65, 35.27], [-4.84, 1.87, 35.28], [-4.86, 4.16, 35.12], [-7.86, 3.03, 33.64], [-4.81, 4.2, 33.11], [-3.78, -0.81, 32.47], [-0.38, 0.34, 31.95], [-3.94, 1.84, 31.14], [-2.08, -1.5, 30.67], [-5.03, -2.53, 29.38], [-5.04, -0.3, 29.64], [-8.29, -5.9, 29.32], [-5.48, 4.56, 28.82]], "relaxed_positions_A": [[-4.24, -0.03, 6.72], [-2.5, 2.09, 7.07], [-2.54, 0.16, 7.36], [-8.68, -1.7, 7.19], [-8.95, -3.45, 7.64], [-0.73, 0.46, 7.48], [-5.29, 2.18, 8.09], [-11.69, -0.09, 8.17], [-3.64, 4.31, 8.43], [-3.58, 2.52, 8.66], [-3.34, 0.59, 8.96], [-9.76, -3.37, 9.29], [-5.49, 0.34, 10.22], [-3.71, 2.53, 10.57], [-3.63, 0.57, 10.82], [-9.79, -1.23, 11.07], [-9.93, -3.01, 11.21], [-1.87, 0.88, 11.35], [-8.25, -3.59, 11.73], [-8.41, -5.88, 11.9], [-4.76, 4.71, 12.03], [-4.61, 2.89, 12.24], [-4.5, 0.94, 12.46], [-2.76, 3.11, 12.8], [-8.46, -5.49, 13.82], [-4.83, 2.86, 14.15], [-4.72, 0.91, 14.37], [-10.91, -0.9, 14.59], [-2.82, 3.5, 14.72], [-2.98, 1.21, 14.89], [-9.36, -3.25, 15.3], [-1.29, 0.64, 15.47], [-7.76, -1.14, 15.6], [-7.62, -2.96, 15.81], [-5.61, 1.28, 16.03], [-3.88, 3.45, 16.37], [-1.35, 1.03, 17.39], [-7.84, -2.98, 17.72], [-5.84, 1.25, 17.94], [-12.03, -0.56, 18.16], [-3.93, 3.84, 18.29], [-4.09, 1.55, 18.46], [-10.47, -2.91, 18.87], [-2.4, 0.98, 19.04], [-8.88, -0.8, 19.17], [-8.73, -2.61, 19.38], [-8.62, -4.56, 19.6], [-4.99, 3.79, 19.94], [-2.46, 1.37, 20.96], [-8.95, -2.64, 21.29], [-8.84, -4.59, 21.51], [-6.8, -0.22, 21.73], [-5.04, 4.18, 21.86], [-5.21, 1.9, 22.02], [-3.35, 3.62, 22.45], [-3.53, 1.34, 22.6], [-9.99, -0.47, 22.74], [-9.82, -2.27, 22.97], [-1.5, 1.97, 23.2], [-7.98, -2.06, 23.55], [-3.64, 1.68, 24.52], [-10.06, -2.31, 24.91], [-1.71, 1.94, 25.1], [-1.54, 0.14, 25.28], [-8.09, -1.67, 25.52], [-8.16, -3.95, 25.74], [-4.5, 4.0, 26.15], [-4.62, 1.73, 26.23], [-11.03, -0.09, 26.53], [-10.91, -1.99, 26.66], [-2.68, 2.27, 26.71], [-9.09, -1.7, 27.14], [-10.57, -0.03, 6.72], [-8.84, 2.09, 7.07], [-8.88, 0.16, 7.36], [-2.34, -1.7, 7.19], [-7.06, 2.74, 7.64], [-7.07, 0.46, 7.48], [-7.18, -4.01, 8.09], [-5.35, -0.09, 8.17], [-5.53, -1.88, 8.43], [-5.48, -3.66, 8.66], [-9.68, 0.59, 8.96], [-7.87, 2.82, 9.29], [-11.82, 0.34, 10.22], [-5.6, -3.66, 10.57], [-9.97, 0.57, 10.82], [-3.45, -1.23, 11.07], [-8.04, 3.18, 11.21], [-8.21, 0.88, 11.35], [-6.36, 2.6, 11.73], [-6.52, 0.3, 11.9], [-6.65, -1.48, 12.03], [-6.5, -3.3, 12.24], [-10.84, 0.94, 12.46], [-4.66, -3.07, 12.8], [-6.57, 0.69, 13.82], [-6.73, -3.32, 14.15], [-11.06, 0.91, 14.37], [-4.58, -0.9, 14.59], [-4.71, -2.68, 14.72], [-9.32, 1.21, 14.89], [-7.47, 2.94, 15.3], [-7.63, 0.64, 15.47], [-5.87, 5.05, 15.6], [-5.73, 3.23, 15.81], [-7.51, -4.9, 16.03], [-5.77, -2.73, 16.37], [-7.68, 1.03, 17.39], [-5.95, 3.2, 17.72], [-7.73, -4.93, 17.94], [-5.69, -0.56, 18.16], [-5.82, -2.34, 18.29], [-10.43, 1.55, 18.46], [-4.14, -2.91, 18.87], [-8.74, 0.98, 19.04], [-2.54, -0.8, 19.17], [-6.84, 3.57, 19.38], [-6.73, 1.62, 19.6], [-6.88, -2.39, 19.94], [-8.8, 1.37, 20.96], [-7.06, 3.54, 21.29], [-6.95, 1.59, 21.51], [-0.46, -0.22, 21.73], [-6.94, -2.0, 21.86], [-7.1, -4.3, 22.02], [-5.25, -2.58, 22.41], [-9.87, 1.32, 22.61], [-3.66, -0.45, 22.68], [-3.5, -2.26, 22.89], [-7.84, 1.96, 23.17], [-6.09, 4.15, 23.5], [-9.95, 1.69, 24.52], [-3.73, -2.24, 24.73], [-8.05, 1.92, 25.03], [-7.92, 0.13, 25.35], [-6.18, 4.54, 25.43], [-6.3, 2.27, 25.56], [-6.35, -2.16, 26.17], [-6.4, -4.47, 26.3], [-4.79, -0.08, 26.46], [-4.54, -1.9, 26.27], [-8.92, 2.41, 26.64], [-2.84, -1.65, 27.02], [-8.5, 0.96, 45.13], [-4.03, -2.97, 44.83], [-10.52, 1.6, 44.8], [-6.09, -2.31, 44.71], [-7.82, 0.73, 43.23], [-11.73, -0.21, 42.7], [-8.2, 3.11, 42.07], [-6.12, 0.05, 41.54], [-9.57, 1.31, 40.92], [-6.48, 2.45, 40.38], [-9.47, 1.32, 38.9], [-5.05, -2.58, 38.74], [-5.82, -0.06, 38.75], [-7.07, -1.91, 38.46], [-4.07, -2.93, 35.56], [-9.77, 1.41, 35.27], [-6.1, -2.26, 35.28], [-6.12, 0.03, 35.12], [-9.12, -1.1, 33.64], [-6.05, 0.04, 33.1], [-9.41, 1.23, 32.53], [-6.14, 2.39, 31.96], [-5.18, -2.75, 31.37], [-7.73, 1.01, 30.52], [-10.59, -0.2, 29.3], [-6.52, -4.12, 28.28], [-5.09, 2.04, 28.21], [-6.99, 0.28, 28.76], [-9.76, -3.16, 45.13], [-9.74, -0.91, 44.83], [-3.55, 3.67, 44.8], [-11.8, -0.25, 44.71], [-9.08, -3.39, 43.23], [-4.76, 1.85, 42.7], [-9.46, -1.01, 42.07], [-7.38, -4.08, 41.54], [-2.6, 3.37, 40.92], [-7.74, -1.68, 40.38], [-2.51, 3.38, 38.9], [-10.76, -0.52, 38.74], [-7.08, -4.18, 38.75], [-8.33, -6.03, 38.46], [-9.78, -0.86, 35.56], [-2.8, 3.47, 35.27], [-11.81, -0.2, 35.28], [-7.38, -4.1, 35.12], [-2.15, 0.96, 33.64], [-7.24, -4.12, 33.13], [-2.52, 3.41, 32.46], [-7.38, -1.87, 32.0], [-10.81, -0.49, 31.34], [-8.98, -3.48, 30.91], [-3.48, 1.14, 29.32], [-3.14, 4.14, 28.57], [-7.16, -1.83, 29.42], [-8.62, -3.53, 28.86], [-2.79, -1.1, 45.13], [-2.77, 1.16, 44.83], [-4.81, -0.46, 44.8], [-4.83, 1.81, 44.71], [-2.12, -1.33, 43.23], [-6.03, -2.28, 42.7], [-2.49, 1.05, 42.07], [-4.86, 4.17, 41.54], [-3.86, -0.76, 40.92], [-0.77, 0.38, 40.38], [-3.77, -0.75, 38.9], [-3.79, 1.54, 38.74], [-4.56, 4.07, 38.75], [-5.81, 2.21, 38.46], [-2.81, 1.2, 35.56], [-4.07, -0.66, 35.27], [-4.84, 1.87, 35.28], [-4.86, 4.15, 35.12], [-7.86, 3.03, 33.64], [-4.81, 4.19, 33.12], [-3.79, -0.81, 32.46], [-0.39, 0.33, 31.94], [-3.92, 1.8, 31.17], [-2.07, -1.5, 30.66], [-5.04, -2.54, 29.37], [-5.04, -0.31, 29.64], [-8.28, -5.9, 29.33], [-5.47, 4.55, 28.81]], "largest_force_eV_per_A": 0.015}, "notes_on_the_results": {"warnings": ["The joined cell has rearranged, moving an atom of O in SrBi₂O₄ by 1.2 Å, and another search could end elsewhere."]}, "run_times": ["structure search with the learned potential PET-MAD and D3 (228 atoms): 935 s on 16 vCPUs (AMD EPYC).", "r²SCAN+rVV10 potentials and edges of a bulk crystal in our DFT code, 2 runs (12 to 14 atoms): 6 to 9 s each on 16 vCPUs (AMD EPYC).", "HSE06 band edges of a bulk crystal in our DFT code, 2 runs (12 to 14 atoms): 10 to 13 s each on 16 vCPUs (AMD EPYC).", "r²SCAN+rVV10 relaxation of a slab in our DFT code, 3 runs (84 to 228 atoms): 72 to 606 s each on 16 vCPUs (Intel Xeon).", "r²SCAN+rVV10 single point of a slab in our DFT code, 3 runs (84 to 228 atoms): 65 to 397 s each on 16 vCPUs (Intel Xeon)."]}